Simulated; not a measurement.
{"material": "epitaxial BaO on Si(001), with 4 added O atoms", "what": "A dielectric film's permittivity, and the inverse capacitance of its ideal interface, calculated in r²SCAN+rVV10", "check_against_measurements": "Neither the interface capacitance nor the permittivity was checked against measurements on such a channel. On six capacitors the same method's interface capacitance failed its check, doing worse than guessing. So it is only this model interface's, and shouldn't be taken for a real device's.", "starting_cell": "A slab has 20 Å of the channel, at r²SCAN's lattice from VASP, under 17 Å of the insulator, in a cell of 59 Å² with vacuum on both sides. Hydrogen closes the channel's back, and one of its deep planes is held. The film's crystal is of the Fm-3m type, strained in the plane by -1.4%. The channel's top atoms form rows of dimers, with half a layer of Ba in their troughs, and the film begins and ends with a plane of its alkaline-earth oxide. The interface has no added oxygen, or one O on each atom of a dimer (four a cell), or one within each dimer too (six). Each was started at three shifts. r²SCAN in our DFT code (PAW, 500 eV) relaxed 9 slabs, to 0.04 eV/Å. The lowest sound one with each amount of oxygen is kept. The runs that made it aren't among those below.", "relaxation": "r²SCAN+rVV10 in our DFT code relaxed that cell again, to 0.01 eV/Å, on r²SCAN's lattice, at which it leaves the channel in slight tension (about 0.6% in Ge), with no spin and with only its lowest 3 Å held. No atom moved more than 0.30 Å. It wasn't searched for unstable modes.", "warnings": ["The channel is only about 2 to 3 nm thick, so it is a quantum well and not a wafer's inversion layer. The inverse capacitance includes the carriers' depth in it, and so depends on its thickness, on their sign and density, and on whether the interface holds them. In many such cells they spread through the whole well.", "The k-mesh is too coarse to resolve the subbands away from Γ, or any other valleys, and there is no spin–orbit coupling. Neither effect was tested."], "definitions": "The permittivity is along the film's normal. For a film of thickness t, 1/C per area is t/(ε ε₀) plus this one interface's inverse capacitance, and a capacitor's other interface adds its own. t counts from an arbitrary plane between the two sides, at the height 28.45 Å in the structure below, and each Å by which that plane is moved into the film adds 11.29/ε m²/F. A negative value only means that the film acts thinner than t. The added oxide thickness is the same quantity in Å of SiO₂. The channel's quantum capacitance is left out, and is a further term in series, which can be far larger.", "with_relaxed_ions": {"method": "r²SCAN+rVV10, on 4×4 k-points with 0.026 eV of Fermi–Dirac smearing. A charged sheet over the film draws in 3×10¹² electrons per cm², and the values come from a straight line through the potential's change in the film. The ions relax in its field, at 0 K, with the film free along its normal and in shear but clamped in its plane. Constant forces cancel those that the first relaxation left.", "program": "Our DFT code (PAW, 500 eV)", "known_error": "The inverse capacitance depends on the model by several m²/F. Two of CaF₂ on Si(111), with 20 and 30 Å of Si, differ by 3.2. Four of SiO₂ on Si(001), with different bonding, were nearly 5 apart in a trial, which missed our bar of 2.9. The permittivity's error is unknown here. In thicker, unstrained crystalline films on metals it was a median of 4% from measurements, but four of five above 30 were 18 to 110% too high.", "warnings": ["Some of these results are doubtful; see the notes after them."], "why_null": "The film is too thin or uneven for one permittivity, which varies by 321% in its middle. The inverse capacitance's own estimated error is 1.8 m²/F.", "errors_from_the_lines_bend_and_any_leak_alone": {"permittivity": 600.0, "inverse_capacitance_m2_per_F": 2.0}, "static_permittivity": null, "inverse_interface_capacitance_m2_per_F": null, "added_oxide_thickness_A": null, "notes_on_the_results": {"warnings": ["The gate stack's results may be inaccurate because the permittivity varies by 321.2% near the middle of the film. Use a thicker film of one material.", "So high a permittivity rests on a soft mode, and is very sensitive to the lattice and the temperature."]}}, "with_frozen_ions": {"method": "r²SCAN+rVV10, on 4×4 k-points with 0.026 eV of Fermi–Dirac smearing. A charged sheet over the film draws in 3×10¹² electrons per cm², and the values come from a straight line through the potential's change in the film. The ions are frozen.", "program": "Our DFT code (PAW, 500 eV)", "known_error": "The inverse capacitance depends on the model by several m²/F. Two of CaF₂ on Si(111), with 20 and 30 Å of Si, differ by 3.2. Four of SiO₂ on Si(001), with different bonding, were nearly 5 apart in a trial, which missed our bar of 2.9. The permittivity's error is unknown here. In thicker, unstrained crystalline films on metals it was 5% too high on average.", "warnings": ["Some of these results are doubtful; see the notes after them."], "errors_from_the_lines_bend_and_any_leak_alone": {"permittivity": 0.05, "inverse_capacitance_m2_per_F": 0.3}, "electronic_permittivity": 3.94, "inverse_interface_capacitance_m2_per_F": 8.1, "added_oxide_thickness_A": 2.8, "notes_on_the_results": {"warnings": ["The gate stack's results may be inaccurate because the permittivity varies by 1.3% near the middle of the film. Use a thicker film of one material."]}}, "structure": {"about": "As relaxed above.", "cell_in_the_plane_A": [[7.693, 0.0], [0.0, 7.693]], "symbols": "Si Si Si Si Si Si Si Si Si Si Si Si Si Si Si Si Si Si Si Si Si Si Si Si Si Si Si Si Si Si Si Si Si Si Si Si Si Si Si Si Si Si Si Si Si Si Si Si Si Si Si Si Si Si Si Si Si Si Si Si Si Si Si Si H H H H H H H H O O O O Ba Ba O Ba O Ba O Ba O Ba O O O O Ba Ba Ba Ba O Ba O Ba O Ba O Ba O O O O Ba Ba Ba Ba O Ba O Ba O Ba O Ba O O O O Ba Ba Ba Ba", "positions_A": "0.69 3.85 27.72; 0.69 0.00 27.72; 3.15 0.00 27.72; 3.15 3.85 27.72; 0.12 5.77 26.41; 0.12 1.92 26.41; 3.72 5.77 26.41; 3.72 1.92 26.41; 1.92 5.77 24.92; 1.92 1.92 24.92; 5.77 5.77 25.18; 5.77 1.92 25.18; 1.92 3.85 23.59; 1.92 0.00 23.59; 5.77 0.00 23.79; 5.77 3.85 23.79; -0.05 3.85 22.33; -0.05 0.00 22.33; 3.89 0.00 22.33; 3.89 3.85 22.33; -0.03 5.77 20.98; -0.03 1.92 20.98; 3.88 5.77 20.98; 3.88 1.92 20.98; 1.92 5.77 19.65; 1.92 1.92 19.65; 5.77 5.77 19.59; 5.77 1.92 19.59; 1.92 3.85 18.28; 1.92 0.00 18.28; 5.77 0.00 18.24; 5.77 3.85 18.24; 0.01 3.85 16.90; 0.01 0.00 16.90; 3.83 0.00 16.90; 3.83 3.85 16.90; 0.01 5.77 15.54; 0.01 1.92 15.54; 3.84 5.77 15.54; 3.84 1.92 15.54; 1.92 5.77 14.18; 1.92 1.92 14.18; 5.77 5.77 14.19; 5.77 1.92 14.19; 1.92 3.85 12.82; 1.92 0.00 12.82; 5.77 0.00 12.83; 5.77 3.85 12.83; 0.00 3.85 11.47; 0.00 0.00 11.47; 3.85 0.00 11.47; 3.85 3.85 11.47; 0.00 5.77 10.11; 0.00 1.92 10.11; 3.85 5.77 10.11; 3.85 1.92 10.11; 1.92 5.77 8.76; 1.92 1.92 8.76; 5.77 5.77 8.75; 5.77 1.92 8.75; 1.92 3.85 7.41; 1.92 0.00 7.41; 5.77 0.00 7.41; 5.77 3.85 7.41; 0.80 3.85 6.50; 3.05 3.85 6.50; 0.80 0.00 6.50; 3.05 0.00 6.50; 4.64 0.00 6.50; 6.90 0.00 6.50; 4.64 3.85 6.50; 6.90 3.85 6.50; -0.06 3.85 29.17; -0.06 0.00 29.17; 3.90 0.00 29.17; 3.90 3.85 29.17; 5.77 5.77 29.20; 5.77 1.92 29.20; 0.00 7.69 45.70; 1.92 1.92 45.87; -0.01 3.84 45.70; 1.92 5.76 45.87; 3.85 7.69 45.70; 5.77 1.92 45.86; 3.85 3.84 45.70; 5.77 5.76 45.86; 1.92 1.92 43.23; 1.92 5.76 43.23; 5.77 1.92 43.20; 5.77 5.76 43.20; 0.00 7.69 43.10; 0.00 3.84 43.10; 3.84 7.69 43.10; 3.84 3.84 43.10; -0.01 7.69 40.24; 1.92 1.92 40.30; -0.01 3.84 40.24; 1.92 5.76 40.30; 3.86 7.69 40.24; 5.77 1.92 40.31; 3.86 3.84 40.24; 5.77 5.76 40.31; 1.92 1.92 37.62; 1.92 5.77 37.62; 5.77 1.92 37.51; 5.77 5.77 37.51; -0.02 7.69 37.51; -0.02 3.84 37.51; 3.86 7.69 37.51; 3.86 3.84 37.51; -0.03 7.69 34.66; 1.92 1.92 34.80; -0.03 3.84 34.66; 1.92 5.77 34.80; 3.88 7.69 34.66; 5.77 1.92 34.66; 3.88 3.84 34.67; 5.77 5.77 34.66; 1.92 1.92 32.25; 1.92 5.77 32.25; 5.77 1.92 31.72; 5.77 5.77 31.72; 0.12 7.69 31.91; 0.12 3.84 31.91; 3.72 7.69 31.91; 3.72 3.84 31.91"}, "run_times": ["r²SCAN+rVV10 relaxation of the stack in our DFT code (126 atoms): 457 s on 16 vCPUs (AMD EPYC).", "r²SCAN+rVV10 gating of the stack with frozen ions in our DFT code (126 atoms): 604 s on 16 vCPUs (AMD EPYC).", "r²SCAN+rVV10 gating of the stack with relaxed ions in our DFT code (126 atoms): 1,482 s on 32 vCPUs (AMD EPYC)."]}